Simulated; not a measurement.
{"formula": "Bi9Sb", "space_group": "Cm", "property": "Bader charges", "method": {"name": "r²SCAN+rVV10, with Bader's analysis of the density", "program": "our DFT code", "known_error": "In our tests on over 100 crystals, our DFT code's and VASP's mean charges of an element differed by 0.01 e in the median, and by about 0.3 e at most, in perchlorates, where our DFT code's match a calculation with all the electrons."}, "notes": ["Sites are numbered by element in the order of the structure's list, and are given only where an element's atoms differ by 0.05 e or more.", "A Bader charge is not an oxidation state: in a salt it's usually smaller, and in an alloy it also counts how the atoms share the space.", "Our own script averages the atoms' charges, and gives any maximum of the density on a bond between two like atoms of a non-metal or metalloid to those atoms.", "Electrons between the atoms, as in an electride, count as an atom's unless the density has a maximum there.", "The values leave out spin–orbit coupling."], "structure": {"cell": {"a": 24.269, "b": 4.497, "c": 6.558, "beta": 101.04}, "sites": [["Bi", "2a", 0, 0, 0], ["Bi", "2a", 0.011, 0, 0.5417], ["Bi", "2a", 0.1941, 0, 0.1979], ["Bi", "2a", 0.2108, 0, 0.7448], ["Bi", "2a", 0.397, 0, 0.3974], ["Bi", "2a", 0.4125, 0, 0.9434], ["Bi", "2a", 0.5982, 0, 0.5932], ["Bi", "2a", 0.7981, 0, 0.8022], ["Bi", "2a", 0.8099, 0, 0.3443], ["Sb", "2a", 0.6106, 0, 0.148]], "relaxed_in": "r²SCAN+rVV10", "starting_structure": "a guess, made by putting other elements into another crystal's structure, and relaxing or resizing it with learned potentials"}, "values": {"mean_charges_e": {"Bi": 0.02, "Sb": -0.18}, "charges_of_unlike_sites_e": {"Bi1": 0.07, "Bi2": -0.01, "Bi3": 0.09, "Bi4": -0.01, "Bi5": 0.01, "Bi6": -0.03, "Bi7": 0.08, "Bi8": 0.01, "Bi9": -0.02}, "mean_basin_volumes_Å3": {"Bi": 35.2, "Sb": 34.7}}, "ground_state": {"method": "r²SCAN+rVV10", "program": "our DFT code", "energy_above_hull_meV_per_atom": 4, "magnetic_order": "none"}, "notes_on_the_results": {"notes": ["The remaining notes are on the crystal's structure and ground state.", "Spin–orbit coupling takes the ground state's density of states at the Fermi level from 0.06 to 0.03 per eV per atom."]}, "run_times": {"this_property": ["Our DFT code, r²SCAN+rVV10 single point with Bader charges (10 atoms, 336 k-points): 30 s on 16 vCPUs (AMD EPYC)."]}}